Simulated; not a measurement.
{"series": "On bare bixbyite In₂O₃(111), one In atom takes 3 Cl and then one PMe₃ after another", "what_changes": "their number", "about": "These values are gathered from the members' own records, and the series may have further members that aren't given here. A pair of members is compared in the methods that have both. The methods disagree on it if two put it in opposite orders, each by more than any stated margin, and it's otherwise too close to tell if one is within that margin. Signs are counted likewise. A percentage is null where the mean size is within the margin. Agreement between methods doesn't show that they're right.", "quantities": [{"quantity": "the energy of the whole removal from this site, in eV", "methods_and_checks": ["A model of a step in thermal atomic layer etching. Materials and reagents are varied systematically, so this pair needn't be a known or workable etch. Each value is the energy of its equation's right side less the left, so a large positive one is a very unfavourable step. What isn't in square brackets is a gas. Each gas is the one written molecule, though some would condense or form dimers, as those of Al and Ga do strongly. Plane-wave PAW DFT, with no zero-point terms. Learned potentials proposed the structures, r²SCAN+rVV10 converged them, and any other method is a single point on those. RPBE has no dispersion term, so can put a state that dispersion binds, as it does a large adsorbed molecule, far too high. This sort of step hasn't been checked against measurements on surfaces. With two or more ligands on the atom, one search alone can miss a far lower form. "], "members": [{"member": "1", "note": "[surface] + 3 HCl + PMe₃ → [vacancy, 3 H] + InCl₃(PMe₃).", "r²SCAN+rVV10": -2.9, "HSE06-D3(BJ)": -3.06, "rev-vdW-DF2": -2.68, "RPBE": -2.64, "ωB97M-V": -2.83}, {"member": "2", "note": "[surface] + 3 HCl + 2 PMe₃ → [vacancy, 3 H] + InCl₃(PMe₃)₂. Its own record lists a doubt.", "r²SCAN+rVV10": -3.95, "HSE06-D3(BJ)": -4.09, "rev-vdW-DF2": -3.59, "RPBE": -3.1, "ωB97M-V": -3.79}], "agreement": {"margin": 0.03, "all methods but RPBE": {"on_each_member's_sign": {"agree": 2, "disagree": 0}, "on_each_pair's_order": {"agree": 1, "disagree": 0}}, "all methods": {"on_each_member's_sign": {"agree": 2, "disagree": 0}, "on_each_pair's_order": {"agree": 1, "disagree": 0}}, "HSE06-D3(BJ) against r²SCAN+rVV10": {"on_each_member's_sign": {"agree": 2, "disagree": 0}, "on_each_pair's_order": {"agree": 1, "disagree": 0}, "mean_difference": -0.15, "mean_absolute_difference_as_percent_of_the_mean_size": 4.4, "mean_absolute_difference_in_changes_between_members_as_percent_of_their_mean_size": 1.9}, "rev-vdW-DF2 against r²SCAN+rVV10": {"on_each_member's_sign": {"agree": 2, "disagree": 0}, "on_each_pair's_order": {"agree": 1, "disagree": 0}, "mean_difference": 0.29, "mean_absolute_difference_as_percent_of_the_mean_size": 8.5, "mean_absolute_difference_in_changes_between_members_as_percent_of_their_mean_size": 13.3}, "ωB97M-V against r²SCAN+rVV10": {"on_each_member's_sign": {"agree": 2, "disagree": 0}, "on_each_pair's_order": {"agree": 1, "disagree": 0}, "mean_difference": 0.115, "mean_absolute_difference_as_percent_of_the_mean_size": 3.4, "mean_absolute_difference_in_changes_between_members_as_percent_of_their_mean_size": 8.6}, "RPBE against r²SCAN+rVV10": {"on_each_member's_sign": {"agree": 2, "disagree": 0}, "on_each_pair's_order": {"agree": 1, "disagree": 0}, "mean_difference": 0.555, "mean_absolute_difference_as_percent_of_the_mean_size": 16.2, "mean_absolute_difference_in_changes_between_members_as_percent_of_their_mean_size": 56.2}}}, {"quantity": "the energy of the whole removal from the bulk crystal, in eV", "methods_and_checks": ["A model of a step in thermal atomic layer etching. Materials and reagents are varied systematically, so this pair needn't be a known or workable etch. Each value is the energy of its equation's right side less the left, so a large positive one is a very unfavourable step. What isn't in square brackets is a gas. Each gas is the one written molecule, though some would condense or form dimers, as those of Al and Ga do strongly. Plane-wave PAW DFT, with no zero-point terms. Learned potentials proposed the structures, r²SCAN+rVV10 converged them, and any other method is a single point on those. RPBE has no dispersion term, so can put a state that dispersion binds, as it does a large adsorbed molecule, far too high. This sort of step hasn't been checked against measurements on surfaces. With two or more ligands on the atom, one search alone can miss a far lower form. "], "members": [{"member": "1", "note": "[In's share of the crystal] + 3 HCl + PMe₃ → InCl₃(PMe₃) + 1.5 H₂O.", "r²SCAN+rVV10": -1.66, "HSE06-D3(BJ)": -1.91, "rev-vdW-DF2": -1.76, "RPBE": -2.33, "ωB97M-V": -1.65}, {"member": "2", "note": "[In's share of the crystal] + 3 HCl + 2 PMe₃ → InCl₃(PMe₃)₂ + 1.5 H₂O. Its own record lists a doubt.", "r²SCAN+rVV10": -2.72, "HSE06-D3(BJ)": -2.95, "rev-vdW-DF2": -2.67, "RPBE": -2.79, "ωB97M-V": -2.6}], "agreement": {"margin": 0.03, "all methods but RPBE": {"on_each_member's_sign": {"agree": 2, "disagree": 0}, "on_each_pair's_order": {"agree": 1, "disagree": 0}}, "all methods": {"on_each_member's_sign": {"agree": 2, "disagree": 0}, "on_each_pair's_order": {"agree": 1, "disagree": 0}}, "HSE06-D3(BJ) against r²SCAN+rVV10": {"on_each_member's_sign": {"agree": 2, "disagree": 0}, "on_each_pair's_order": {"agree": 1, "disagree": 0}, "mean_difference": -0.24, "mean_absolute_difference_as_percent_of_the_mean_size": 11.0, "mean_absolute_difference_in_changes_between_members_as_percent_of_their_mean_size": 1.9}, "rev-vdW-DF2 against r²SCAN+rVV10": {"on_each_member's_sign": {"agree": 2, "disagree": 0}, "on_each_pair's_order": {"agree": 1, "disagree": 0}, "mean_difference": -0.025, "mean_absolute_difference_as_percent_of_the_mean_size": 3.4, "mean_absolute_difference_in_changes_between_members_as_percent_of_their_mean_size": 14.2}, "ωB97M-V against r²SCAN+rVV10": {"on_each_member's_sign": {"agree": 2, "disagree": 0}, "on_each_pair's_order": {"agree": 1, "disagree": 0}, "mean_difference": 0.065, "mean_absolute_difference_as_percent_of_the_mean_size": 3.0, "mean_absolute_difference_in_changes_between_members_as_percent_of_their_mean_size": 10.4}, "RPBE against r²SCAN+rVV10": {"on_each_member's_sign": {"agree": 2, "disagree": 0}, "on_each_pair's_order": {"agree": 1, "disagree": 0}, "mean_difference": -0.37, "mean_absolute_difference_as_percent_of_the_mean_size": 16.9, "mean_absolute_difference_in_changes_between_members_as_percent_of_their_mean_size": 56.6}}}]}